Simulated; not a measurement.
{"formula": "MgAg2In2", "space_group": "P-3m1", "property": "orbital make-up of the electronic states", "method": {"name": "r²SCAN, with Löwdin's projections of the states", "program": "our DFT code", "known_error": "In our tests on 61 crystals, our DFT code and VASP agreed within 0.05 eV on a centre and 1 point on a share nine times in ten, but another choice of orbitals often changes a share by 10 to 60% of itself, and typically moves a centre by 0.1 eV, or by 0.3 for an early metal's d and 0.7 for a metal's p."}, "notes": ["Our DFT code projects the states on free atoms' orbitals, made orthogonal by Löwdin's method, and our own script averages over energy, so counts and shares are approximate.", "A shell's centre is the mean energy of the middle 80% of its filled states, over all its element's atoms, and its marks are the means around their 10% and 90% points. Its count includes its share of the bonds, so a formally empty shell has one too.", "Energies are from the Fermi level, and states are counted down to −12 eV, or −17 for In 5s and In 5p. A shell may have gaps between its marks, so its centre is a mean and needn't be a level. Weight in a distant band can pull a mark far out, and the centre too.", "Densities of states are of both spins, and are converged to about 5%, except beside narrow peaks and in dips. Those at the Fermi level are averaged over about 0.1 eV, so beside a steep edge they take in its tail.", "The rest of the states lies in shells that aren't named, such as most elements' outer s, or in no orbital, as between the atoms. Most metals' empty p shells aren't projected on, so their neighbours' counts and shares take in part of that weight.", "These states are calculated without spin–orbit coupling, which would split In 5p."], "values": {"filled_shells": {"Ag 4d": {"electrons_per_atom": 9.8, "centre_eV": -5.88, "lower_mark_eV": -6.6, "upper_mark_eV": -5.0}, "In 5s": {"electrons_per_atom": 1.3, "centre_eV": -6.21, "lower_mark_eV": -8.7, "upper_mark_eV": -2.1}, "In 5p": {"electrons_per_atom": 2.6, "centre_eV": -3.28, "lower_mark_eV": -7.1, "upper_mark_eV": -0.8}}, "states_at_the_fermi_level_per_eV_per_atom": 0.2, "mean_states_per_eV_per_atom_in_ranges_from_the_fermi_level": {"−1.5 to 0 eV": 0.25, "−0.3 to 0 eV": 0.19, "0 to 0.3 eV": 0.21, "0 to 1.5 eV": 0.31}, "shares_at_the_fermi_level_percent": {"In 5p": 61, "In 5s": 8, "Ag 4d": 6, "the rest": 24}, "states_at_the_fermi_level_per_eV_per_atom_of_its_element": {"Ag 4d": 0.031, "In 5s": 0.041, "In 5p": 0.3}}, "structure": {"cell": {"a": 4.705, "c": 5.553}, "sites": [["Mg", "1a", 0, 0, 0], ["Ag", "2d", "1/3", "2/3", 0.1397], ["In", "2d", "1/3", "2/3", 0.6392]], "relaxed_in": "r²SCAN", "starting_structure": "a guess, made by putting other elements into another crystal's structure, and relaxing or resizing it with learned potentials"}, "ground_state": {"method": "r²SCAN", "program": "our DFT code", "energy_above_hull_meV_per_atom": 1, "magnetic_order": "none"}, "notes_on_the_results": {"notes": ["Within 1.5 eV of the Fermi level the density of states, per eV and atom and averaged over about 0.1 eV, is highest (0.43) at +0.65 eV. Within 1.5 eV of the Fermi level it is lowest (0.19) at −0.10 eV."]}, "run_times": {"this_property": ["Our DFT code, r²SCAN single point with density of states (5 atoms, 567 k-points, 3,072-point k-mesh for the density of states): 32 s on 4 vCPUs (AMD EPYC)."]}}